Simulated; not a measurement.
{"formula": "Sr2SnO(PO4)2", "space_group": "C2/c", "property": "band gap", "method": {"name": "HSE06, without phonons or spin–orbit coupling, but for the values that name the coupling", "program": "dft"}, "notes": ["The change that spin–orbit coupling makes to the gap is from HSE06 made self-consistent with it.", "Coordinates of k are in the reciprocal axes of the conventional cell."], "structure": {"cell": {"a": 7.436, "b": 16.054, "c": 6.966, "beta": 121.38}, "sites": [["Sr", "4e", 0, 0.1251, 0.25], ["Sr", "4e", 0, 0.5398, 0.25], ["Sn", "4c", 0.25, 0.25, 0], ["P", "4e", 0, 0.337, 0.25], ["P", "4e", 0, 0.926, 0.25], ["O", "4e", 0, 0.6973, 0.25], ["O", "8f", 0.1091, 0.1324, 0.9617], ["O", "8f", 0.1113, 0.3923, 0.4586], ["O", "8f", 0.1574, 0.2765, 0.2347], ["O", "8f", 0.1688, 0.0212, 0.7497]], "relaxed_in": "r²SCAN", "starting_structure": "a guess, made by putting other elements into another crystal's structure, and relaxing or resizing it with learned potentials"}, "values": {"band_gap_eV": 5.56, "gap_type": "indirect, but nearly direct", "valence_top_at": "zone-boundary point k = (0, 1, 0)", "conduction_bottom_at": "Γ", "least_direct_gap_eV": 5.58, "least_direct_gap_at": "Γ", "band_gap_with_spin_orbit_eV": 5.56, "least_direct_gap_with_spin_orbit_eV": 5.58}, "ground_state": {"method": "r²SCAN", "program": "dft", "energy_above_hull_meV_per_atom": 0, "band_gap_eV": 4.42, "band_gap_with_spin_orbit_eV": 4.43, "magnetic_order": "none"}, "notes_on_the_results": {"on_the_method": {"known_error": "In our tests on crystals other than halides to which it gave 4 to 6 eV, HSE06 missed 14 measured band gaps by 0.4 eV on average, nearly always too narrow, and 28 edges of absorption by as much, either way."}}, "run_times": {"this_property": ["HSE06 single point with band energies, 2 runs (28 atoms): 22 s (12 k-points, bands at 1 k-point) and 29 s (20 k-points, bands at 3 k-points) on 16 vCPUs (AMD EPYC).", "HSE06+SOC single point with band energies (28 atoms, 12 k-points, bands at 1 k-point): 87 s on 32 vCPUs (AMD EPYC).", "Together these used 60 vCPU-minutes."]}}